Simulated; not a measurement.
{"formula": "Y4AlGe4", "space_group": "C2/m", "property": "Bader charges", "method": {"name": "r²SCAN, with Bader's analysis of the density", "program": "our DFT code", "known_error": "In our tests on over 100 crystals, our DFT code's and VASP's mean charges of an element differed by 0.01 e in the median, and by about 0.3 e at most, in perchlorates, where our DFT code's match a calculation with all the electrons."}, "notes": ["Sites are numbered by element in the order of the structure's list, and are given only where an element's atoms differ by 0.05 e or more.", "A Bader charge is not an oxidation state: in a salt it's usually smaller, and in an alloy it also counts how the atoms share the space.", "Our own script averages the atoms' charges, and gives any maximum of the density on a bond between two like atoms of a non-metal or metalloid to those atoms.", "Electrons between the atoms, as in an electride, count as an atom's unless the density has a maximum there."], "structure": {"cell": {"a": 10.648, "b": 4.174, "c": 9.499, "beta": 110.71}, "sites": [["Y", "4i", 0.1024, 0, 0.3826], ["Y", "4i", 0.2513, 0, 0.8427], ["Al", "2a", 0, 0, 0], ["Ge", "4i", 0.3787, 0, 0.3903], ["Ge", "4i", 0.4578, 0, 0.1563]], "relaxed_in": "r²SCAN", "starting_structure": "a guess, made by putting other elements into another crystal's structure, and relaxing or resizing it with learned potentials"}, "values": {"mean_charges_e": {"Y": 1.54, "Al": 0.46, "Ge": -1.66}, "charges_of_unlike_sites_e": {"Ge1": -1.5, "Ge2": -1.82}, "mean_basin_volumes_Å3": {"Y": 16.8, "Al": 17.9, "Ge": 28.1}}, "ground_state": {"method": "r²SCAN", "program": "our DFT code", "energy_above_hull_meV_per_atom": 8, "magnetic_order": "none"}, "run_times": {"this_property": ["Our DFT code, r²SCAN single point with Bader charges (9 atoms, 480 k-points): 15 s on 16 vCPUs (AMD EPYC)."]}}